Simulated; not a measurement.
{"material": "P4/nmm SrHCl(001) on P6₃/mmc MgMoN₂(10-12)", "family": "junctions of semiconductors and insulators", "design": {"substrate": "MgMoN2", "film": "SrHCl", "fit": 1}, "method": "One abrupt interface between two stoichiometric slabs in vacuum, at 0 K, with the film strained to the substrate. Indices are on the axes of each space group's standard setting. Each crystal was relaxed beforehand in r²SCAN+rVV10 in VASP. The learned potential PET-MAD ranked its faces and endings, and with D3 chose the arrangement, and but for magnetic metals and some other magnets set the film's thinning and inner displacements and each slab's far face, which DFT holds as they are. r²SCAN+rVV10 in our DFT code (PAW, 480 eV, dipole correction) relaxed up to 6 Å on each side of the interface, and the same atoms of each slab alone, for up to three pairs of endings. The values are those of the pair with the highest work of separation less the cost of its two cuts, which is the potential's less what the bare slabs gain in DFT. Band edges are those of the unstrained bulk crystals in HSE06, plus any spin–orbit shift from r²SCAN in VASP, lined up by the atoms' potentials in each slab's middle, and followed to the interface along any field there.", "check_against_measurements": {"summary": "The valence offsets were compared with published measurements on 103 pairs, whatever face was measured, and the conduction offsets on 40, many of them derived from measured gaps. They were 0.91 and 0.93 eV off (root mean square). Half of the valence offsets were within 0.38 eV, but 19 missed by over 1 eV, and the worst by 3.9 eV. Sorted afterwards, those with a face that is said to be made neutral by a partly filled plane, or with a warning of a field, did no better than predicting no change, and those with a gap of over 6 eV were about 1.2 eV off. The work and the dipole are unchecked. About a fifth of the library was added after this comparison: most of its magnets, ordered alloys and semimetals, every crystal of over 24 atoms, and those with Pr, Nd or a noble gas.", "properties": {"valence offset": {"bar": "missed, with a mean error in a change of 0.92 eV, against a bar of 0.35 and 1.76 for predicting no change", "least_change_taken_as_resolved": "0.95 eV"}, "conduction offset": {"bar": "missed, with a mean error in a change of 0.70 eV, against a bar of 0.35 and 1.42 for predicting no change", "least_change_taken_as_resolved": "0.95 eV"}}}, "warnings": ["Nothing tests how far the two crystals would react in time, or whether this interface could be grown. Other faces, endings or oxygen contents can give very different values."], "caution": "Some of these results are doubtful; see the notes after them.", "substrate": {"formula": "MgMoN2", "space_group": "P6_3/mmc", "lattice_lengths_A": [2.906, 2.906, 10.504], "face": "(10-12)", "cells_in_the_ending": 1, "outer_planes_before_relaxing": "N, MoN at 1.1 Å, Mg₂N at 1.4 Å, Mo at 1.7 Å", "on_the_relaxed_bare_face": "each element's outermost atom lies at a depth of 0.0 Å for N, 1.0 Å for Mo and 1.0 Å for Mg", "hse06_gap_eV": 1.28, "r2scan_rvv10_gap_without_spin_orbit_coupling_eV": 0.87, "spin_orbit_coupling_included": true, "bare_ionisation_energy_eV": 4.61, "bare_electron_affinity_eV": 3.33}, "film": {"formula": "SrHCl", "space_group": "P4/nmm", "lattice_lengths_A": [4.085, 4.085, 6.942], "face": "(001)", "cells_in_the_ending": 1, "outer_planes_before_relaxing": "Cl, Sr at 1.0 Å, H₂ at 2.4 Å", "on_the_relaxed_bare_face": "each element's outermost atom lies at a depth of 0.0 Å for Cl, 1.1 Å for Sr and 2.5 Å for H", "note": "The lattice lengths are the unstrained crystal's, and the bare levels the strained film's.", "hse06_gap_eV": 5.04, "r2scan_rvv10_gap_without_spin_orbit_coupling_eV": 4.34, "spin_orbit_coupling_included": true, "bare_ionisation_energy_eV": 6.88, "bare_electron_affinity_eV": 1.84}, "fit": "4 cells of SrHCl(001) on 2 of MgMoN₂(10-12), with [110] along [1-210], in 67.7 Å² and 232 atoms; the film is strained by +0.8% and +0.6% in the plane and −0.7% along its normal", "values": {"valence_offset_eV": -3.14, "conduction_offset_eV": 0.63, "work_of_separation_J_per_m2": 0.65, "shortest_distance_across_A": 2.44, "interface_dipole_eV": -0.87, "alignment": "straddling (type I), with the lower conduction edge in MgMoN₂ and the higher valence edge in MgMoN₂"}, "standard_errors": {}, "definitions": {"valence_offset_eV": "The film's valence edge less the substrate's.", "conduction_offset_eV": "The film's conduction edge less the substrate's.", "work_of_separation_J_per_m2": "The energy to part the interface into two relaxed slabs, with the film still strained.", "shortest_distance_across_A": "The shortest distance between an atom of the substrate and one of the film.", "interface_dipole_eV": "How far joining raises the film's levels against the substrate's, from where a common vacuum level puts them."}, "search": ["the learned potential PET-MAD, with D3's dispersion, relaxed 32 placings, and has a work of separation of 0.71 J/m² for this one", "MgMoN₂ ends, before relaxing and in one cell of its face, in N, MoN at 1.1 Å, Mg₂N at 1.4 Å, Mo at 1.7 Å", "SrHCl ends, before relaxing and in one cell of its face, in Cl, Sr at 1.0 Å, H₂ at 2.4 Å"], "other_endings": [], "bonding": "shortest distance across 2.44 Å (Sr–N, the film's atom first); contacts within 1.17 times their covalent radii and 0.7 Å of both atoms' shortest: Sr–N 3.0 per nm² at 2.44–2.45 Å, Cl–Mg 4.4 per nm² at 2.52–2.66 Å, Cl–Mo 3.0 per nm² at 2.75–2.95 Å", "structure": {"cell_A": [[5.813, 0.0, 0.0], [0.0, 11.648, 0.0], [0.0, 0.0, 57.6]], "symbols": "N Mo N Mg Mg N Mo N N Mo N Mg Mg N Mo N N Mo N Mg Mg N Mo N N Mo N Mg Mg N Mo N N Mo N Mg Mg N Mo N N Mo N Mg Mg N Mo N N Mo N Mg Mg N Mo N N Mo N Mg Mg N Mo N N Mo N Mg Mg N Mo N N Mo N Mg Mg N Mo N N Mo N Mg Mg N Mo N N Mo N Mg Mg N Mo N N Mo N Mg Mg N Mo N N Mo N Mg Mg N Mo N N Mo N Mg Mg N Mo N N Mo N Mg Mg N Mo N N Mo N Mg Mg N Mo N N Mo N Mg Mg N Mo N N Mo N Mg Mg N Mo N N Mo N Mg Mg N Mo N Cl Sr H H Sr Cl Cl Sr H H Sr Cl Cl Sr H H Sr Cl Cl Sr H H Sr Cl Cl Sr H H Sr Cl Cl Sr H H Sr Cl Cl Sr H H Sr Cl Cl Sr H H Sr Cl Cl Sr H H Sr Cl Cl Sr H H Sr Cl Cl Sr H H Sr Cl Cl Sr H H Sr Cl", "substrate_atoms": 160, "positions_from_the_learned_potential_A": [[1.45, 8.85, 7.17], [1.46, 10.31, 8.16], [5.81, 0.19, 8.15], [1.45, 1.77, 8.32], [5.81, 7.7, 8.23], [0.0, 3.38, 8.51], [1.46, 4.8, 8.93], [0.0, 9.61, 9.48], [1.46, 6.78, 9.64], [0.0, 11.52, 10.38], [1.46, 1.38, 10.51], [0.0, 2.89, 10.67], [1.45, 8.72, 10.69], [1.46, 4.5, 10.86], [0.0, 6.05, 11.03], [1.45, 10.71, 11.66], [0.0, 7.92, 12.02], [1.45, 0.94, 12.57], [0.0, 2.47, 12.76], [1.45, 4.03, 12.94], [0.0, 9.86, 12.94], [0.0, 5.6, 13.12], [1.45, 7.13, 13.32], [0.0, 0.14, 13.88], [1.45, 9.02, 14.28], [0.0, 2.03, 14.84], [1.45, 3.56, 15.03], [0.0, 5.12, 15.21], [1.45, 10.95, 15.21], [1.45, 6.69, 15.39], [0.0, 8.22, 15.59], [1.45, 1.23, 16.15], [-0.0, 10.11, 16.55], [1.45, 3.12, 17.11], [0.0, 4.64, 17.3], [1.45, 6.21, 17.48], [0.0, 0.39, 17.48], [-0.0, 7.78, 17.66], [1.45, 9.3, 17.86], [0.0, 2.31, 18.42], [1.45, 11.19, 18.82], [-0.0, 4.2, 19.38], [1.45, 5.73, 19.57], [0.0, 7.3, 19.75], [1.45, 1.47, 19.75], [1.45, 8.86, 19.93], [0.0, 10.39, 20.13], [1.45, 3.4, 20.69], [2.91, 0.63, 21.09], [1.45, 5.29, 21.64], [0.0, 6.82, 21.84], [1.45, 8.39, 22.02], [0.0, 2.56, 22.02], [2.91, 9.95, 22.2], [1.45, 11.48, 22.4], [0.0, 4.49, 22.96], [1.45, 1.72, 23.36], [2.91, 6.38, 23.91], [1.45, 7.91, 24.11], [0.0, 9.47, 24.29], [1.45, 3.65, 24.29], [1.45, 11.04, 24.47], [5.81, 0.92, 24.67], [1.45, 5.57, 25.23], [2.91, 2.8, 25.6], [1.45, 7.45, 26.18], [5.81, 9.01, 26.35], [1.46, 10.61, 26.55], [5.81, 4.75, 26.56], [2.9, 0.49, 26.73], [1.45, 1.99, 26.89], [5.81, 6.71, 27.54], [1.47, 3.91, 27.88], [2.91, 8.63, 28.3], [1.45, 10.06, 28.69], [5.81, 0.04, 28.84], [1.4, 5.85, 28.9], [1.45, 1.58, 29.03], [5.81, 3.18, 29.17], [2.9, 3.86, 30.73], [4.36, 8.85, 7.17], [4.36, 10.31, 8.16], [2.91, 0.19, 8.15], [4.36, 1.77, 8.32], [2.91, 7.7, 8.23], [2.91, 3.38, 8.51], [4.37, 4.8, 8.93], [2.91, 9.61, 9.48], [4.36, 6.78, 9.64], [2.91, 11.52, 10.38], [4.36, 1.38, 10.51], [2.91, 2.89, 10.67], [4.36, 8.72, 10.69], [4.36, 4.5, 10.86], [2.91, 6.05, 11.03], [4.36, 10.71, 11.66], [2.91, 7.92, 12.02], [4.36, 0.94, 12.57], [2.91, 2.47, 12.76], [4.36, 4.03, 12.94], [2.91, 9.86, 12.94], [2.91, 5.6, 13.12], [4.36, 7.13, 13.32], [2.91, 0.14, 13.88], [4.36, 9.02, 14.28], [2.91, 2.03, 14.84], [4.36, 3.56, 15.03], [2.91, 5.12, 15.21], [4.36, 10.95, 15.21], [4.36, 6.69, 15.39], [2.91, 8.22, 15.59], [4.36, 1.23, 16.15], [2.91, 10.11, 16.55], [4.36, 3.12, 17.11], [2.91, 4.64, 17.3], [4.36, 6.21, 17.48], [2.91, 0.39, 17.48], [2.91, 7.78, 17.66], [4.36, 9.3, 17.86], [2.91, 2.31, 18.42], [4.36, 11.19, 18.82], [2.91, 4.2, 19.38], [4.36, 5.73, 19.57], [2.91, 7.3, 19.75], [4.36, 1.47, 19.75], [4.36, 8.86, 19.93], [2.91, 10.39, 20.13], [4.36, 3.4, 20.69], [5.81, 0.63, 21.09], [4.36, 5.29, 21.64], [2.91, 6.82, 21.84], [4.36, 8.39, 22.02], [2.91, 2.56, 22.02], [5.81, 9.95, 22.2], [4.36, 11.48, 22.4], [2.91, 4.49, 22.96], [4.36, 1.72, 23.36], [5.81, 6.38, 23.91], [4.36, 7.91, 24.11], [2.91, 9.47, 24.29], [4.36, 3.65, 24.29], [4.36, 11.04, 24.47], [2.91, 0.92, 24.66], [4.36, 5.57, 25.23], [5.81, 2.81, 25.6], [4.36, 7.45, 26.18], [2.91, 9.01, 26.36], [4.35, 10.61, 26.55], [2.91, 4.75, 26.57], [5.81, 0.48, 26.73], [4.37, 1.99, 26.89], [2.91, 6.7, 27.56], [4.34, 3.91, 27.88], [0.0, 8.69, 28.29], [4.36, 10.06, 28.68], [2.9, 11.62, 29.02], [4.42, 5.86, 28.9], [4.36, 1.58, 29.03], [2.91, 3.03, 29.18], [5.81, 4.84, 30.05], [2.92, 8.36, 50.43], [2.92, 5.45, 49.33], [1.46, 6.9, 47.94], [4.37, 6.9, 47.94], [2.91, 8.36, 46.56], [2.92, 5.44, 45.52], [2.92, 8.36, 43.47], [2.92, 5.44, 42.45], [1.47, 6.9, 41.05], [4.38, 6.9, 41.05], [2.92, 8.36, 39.65], [2.92, 5.44, 38.62], [2.92, 8.36, 36.58], [2.92, 5.43, 35.48], [1.49, 6.86, 34.04], [4.35, 6.86, 34.04], [2.92, 8.52, 32.92], [2.9, 6.92, 30.65], [2.92, 2.54, 50.43], [2.92, 11.27, 49.33], [1.46, 1.08, 47.94], [4.37, 1.07, 47.94], [2.91, 2.53, 46.56], [2.92, 11.27, 45.52], [2.92, 2.53, 43.47], [2.92, 11.27, 42.45], [1.47, 1.07, 41.05], [4.38, 1.07, 41.05], [2.92, 2.53, 39.65], [2.92, 11.27, 38.62], [2.92, 2.53, 36.58], [2.92, 11.3, 35.65], [1.47, 1.05, 34.25], [4.36, 1.05, 34.25], [2.92, 2.44, 32.76], [2.92, 11.25, 31.7], [0.02, 11.28, 50.43], [0.02, 8.36, 49.33], [4.37, 9.81, 47.94], [1.46, 9.81, 47.94], [0.01, 11.27, 46.56], [0.02, 8.36, 45.52], [0.02, 11.27, 43.47], [0.02, 8.36, 42.45], [4.38, 9.81, 41.05], [1.47, 9.81, 41.05], [0.02, 11.27, 39.65], [0.02, 8.36, 38.62], [0.02, 11.27, 36.58], [0.02, 8.29, 35.53], [4.37, 9.84, 34.29], [1.47, 9.84, 34.29], [0.01, 11.24, 32.97], [0.01, 8.58, 31.71], [0.02, 5.45, 50.43], [0.02, 2.54, 49.33], [4.37, 3.99, 47.94], [1.46, 3.99, 47.94], [0.01, 5.44, 46.56], [0.02, 2.53, 45.52], [0.02, 5.44, 43.47], [0.02, 2.53, 42.45], [4.38, 3.99, 41.05], [1.47, 3.99, 41.05], [0.02, 5.44, 39.65], [0.02, 2.53, 38.62], [0.02, 5.44, 36.58], [0.02, 2.58, 35.49], [4.36, 4.02, 34.05], [1.48, 4.02, 34.05], [0.02, 5.36, 32.43], [0.01, 2.25, 31.82]], "relaxed_positions_A": [[1.45, 8.85, 7.17], [1.46, 10.31, 8.16], [5.81, 0.19, 8.15], [1.45, 1.77, 8.32], [5.81, 7.7, 8.23], [0.0, 3.38, 8.51], [1.46, 4.8, 8.93], [0.0, 9.61, 9.48], [1.46, 6.78, 9.64], [0.0, 11.52, 10.38], [1.46, 1.38, 10.51], [0.0, 2.89, 10.67], [1.45, 8.72, 10.69], [1.46, 4.5, 10.86], [0.0, 6.05, 11.03], [1.45, 10.71, 11.66], [0.0, 7.92, 12.02], [1.45, 0.94, 12.57], [0.0, 2.47, 12.76], [1.45, 4.03, 12.94], [0.0, 9.86, 12.94], [0.0, 5.6, 13.12], [1.45, 7.13, 13.32], [0.0, 0.14, 13.88], [1.45, 9.02, 14.28], [0.0, 2.03, 14.84], [1.45, 3.56, 15.03], [0.0, 5.12, 15.21], [1.45, 10.95, 15.21], [1.45, 6.69, 15.39], [0.0, 8.22, 15.59], [1.45, 1.23, 16.15], [0.0, 10.11, 16.55], [1.45, 3.12, 17.11], [0.0, 4.64, 17.3], [1.45, 6.21, 17.48], [0.0, 0.39, 17.48], [0.0, 7.78, 17.66], [1.45, 9.3, 17.86], [0.0, 2.31, 18.42], [1.45, 11.19, 18.82], [0.0, 4.2, 19.38], [1.45, 5.73, 19.57], [0.0, 7.3, 19.75], [1.45, 1.47, 19.75], [1.45, 8.86, 19.93], [0.0, 10.39, 20.13], [1.45, 3.4, 20.69], [2.91, 0.63, 21.09], [1.45, 5.29, 21.64], [0.0, 6.82, 21.84], [1.45, 8.39, 22.02], [0.0, 2.56, 22.02], [2.91, 9.95, 22.2], [1.45, 11.48, 22.4], [0.0, 4.49, 22.96], [1.45, 1.72, 23.36], [2.91, 6.38, 23.91], [1.45, 7.91, 24.11], [0.0, 9.47, 24.29], [1.45, 3.65, 24.29], [1.45, 11.05, 24.47], [5.81, 0.92, 24.66], [1.45, 5.58, 25.23], [2.91, 2.81, 25.61], [1.45, 7.46, 26.19], [5.81, 9.01, 26.36], [1.46, 10.61, 26.58], [5.81, 4.75, 26.58], [2.91, 0.49, 26.73], [1.46, 2.0, 26.91], [5.81, 6.73, 27.55], [1.45, 3.91, 27.9], [2.91, 8.66, 28.33], [1.46, 10.08, 28.7], [5.81, 0.04, 28.86], [1.4, 5.86, 28.93], [1.43, 1.61, 29.01], [5.81, 3.15, 29.18], [2.9, 3.8, 30.77], [4.36, 8.85, 7.17], [4.36, 10.31, 8.16], [2.91, 0.19, 8.15], [4.36, 1.77, 8.32], [2.91, 7.7, 8.23], [2.91, 3.38, 8.51], [4.37, 4.8, 8.93], [2.91, 9.61, 9.48], [4.36, 6.78, 9.64], [2.91, 11.52, 10.38], [4.36, 1.38, 10.51], [2.91, 2.89, 10.67], [4.36, 8.72, 10.69], [4.36, 4.5, 10.86], [2.91, 6.05, 11.03], [4.36, 10.71, 11.66], [2.91, 7.92, 12.02], [4.36, 0.94, 12.57], [2.91, 2.47, 12.76], [4.36, 4.03, 12.94], [2.91, 9.86, 12.94], [2.91, 5.6, 13.12], [4.36, 7.13, 13.32], [2.91, 0.14, 13.88], [4.36, 9.02, 14.28], [2.91, 2.03, 14.84], [4.36, 3.56, 15.03], [2.91, 5.12, 15.21], [4.36, 10.95, 15.21], [4.36, 6.69, 15.39], [2.91, 8.22, 15.59], [4.36, 1.23, 16.15], [2.91, 10.11, 16.55], [4.36, 3.12, 17.11], [2.91, 4.64, 17.3], [4.36, 6.21, 17.48], [2.91, 0.39, 17.48], [2.91, 7.78, 17.66], [4.36, 9.3, 17.86], [2.91, 2.31, 18.42], [4.36, 11.19, 18.82], [2.91, 4.2, 19.38], [4.36, 5.73, 19.57], [2.91, 7.3, 19.75], [4.36, 1.47, 19.75], [4.36, 8.86, 19.93], [2.91, 10.39, 20.13], [4.36, 3.4, 20.69], [5.81, 0.63, 21.09], [4.36, 5.29, 21.64], [2.91, 6.82, 21.84], [4.36, 8.39, 22.02], [2.91, 2.56, 22.02], [5.81, 9.95, 22.2], [4.36, 11.48, 22.4], [2.91, 4.49, 22.96], [4.36, 1.72, 23.36], [5.81, 6.38, 23.91], [4.36, 7.91, 24.11], [2.91, 9.47, 24.29], [4.36, 3.65, 24.29], [4.36, 11.05, 24.47], [2.91, 0.92, 24.66], [4.36, 5.58, 25.23], [5.81, 2.81, 25.61], [4.36, 7.46, 26.19], [2.91, 9.01, 26.37], [4.35, 10.61, 26.58], [2.91, 4.76, 26.6], [5.81, 0.48, 26.73], [4.36, 2.0, 26.91], [2.91, 6.71, 27.57], [4.36, 3.91, 27.9], [-0.0, 8.7, 28.34], [4.36, 10.08, 28.7], [2.91, 11.65, 29.05], [4.41, 5.86, 28.93], [4.38, 1.61, 29.01], [2.91, 3.06, 29.2], [5.81, 4.87, 30.04], [2.92, 8.35, 50.42], [2.92, 5.44, 49.31], [1.46, 6.89, 47.92], [4.37, 6.89, 47.92], [2.91, 8.35, 46.54], [2.92, 5.43, 45.5], [2.92, 8.34, 43.46], [2.92, 5.43, 42.43], [1.47, 6.89, 41.03], [4.37, 6.89, 41.03], [2.92, 8.34, 39.63], [2.92, 5.43, 38.61], [2.92, 8.34, 36.57], [2.92, 5.43, 35.49], [1.49, 6.87, 34.04], [4.35, 6.87, 34.04], [2.92, 8.51, 32.91], [2.9, 6.87, 30.68], [2.92, 2.53, 50.42], [2.92, 11.26, 49.31], [1.46, 1.07, 47.92], [4.37, 1.06, 47.92], [2.91, 2.52, 46.54], [2.92, 11.26, 45.5], [2.92, 2.52, 43.46], [2.92, 11.26, 42.43], [1.47, 1.06, 41.03], [4.37, 1.06, 41.03], [2.92, 2.52, 39.63], [2.92, 11.26, 38.61], [2.92, 2.52, 36.57], [2.92, 11.28, 35.64], [1.46, 1.02, 34.23], [4.38, 1.02, 34.23], [2.92, 2.43, 32.8], [2.91, 11.26, 31.68], [0.01, 11.27, 50.42], [0.01, 8.35, 49.31], [4.37, 9.8, 47.92], [1.46, 9.8, 47.92], [0.0, 11.26, 46.54], [0.01, 8.34, 45.5], [0.01, 11.26, 43.46], [0.01, 8.34, 42.43], [4.37, 9.8, 41.03], [1.47, 9.8, 41.03], [0.01, 11.26, 39.63], [0.01, 8.34, 38.61], [0.01, 11.26, 36.57], [0.01, 8.29, 35.54], [4.38, 9.83, 34.26], [1.46, 9.83, 34.26], [0.01, 11.22, 32.92], [0.01, 8.55, 31.61], [0.01, 5.44, 50.42], [0.01, 2.53, 49.31], [4.37, 3.98, 47.92], [1.46, 3.98, 47.92], [0.0, 5.43, 46.54], [0.01, 2.52, 45.5], [0.01, 5.43, 43.46], [0.01, 2.52, 42.43], [4.37, 3.98, 41.03], [1.47, 3.98, 41.03], [0.01, 5.43, 39.63], [0.01, 2.52, 38.61], [0.01, 5.43, 36.57], [0.01, 2.55, 35.51], [4.36, 4.01, 34.05], [1.48, 4.01, 34.06], [0.02, 5.35, 32.43], [0.01, 2.25, 31.78]], "largest_force_eV_per_A": 0.017}, "notes_on_the_results": {"warnings": ["Alone, the slab of MgMoN₂ has states deep in its gap, as a face that isn't fully reconstructed does. Its bare levels, the dipole and the work may therefore be far from a real surface's, and so may the line-up where the crystals hardly bond.", "The joined cell has next to no gap in r²SCAN, so the offsets depend on how the states there are filled.", "The joined cell has rearranged, moving an atom of N in MgMoN₂ by 1.3 Å and an atom of Cl in SrHCl by 1.8 Å, and another search could end elsewhere.", "The crystals have begun to react or mix, and the values include that. These atoms have lost at least half of their shortest bonds to their own crystal, and are bonded to the other: 1 N of MgMoN₂ (from Mg to Sr)."]}, "run_times": ["structure search with the learned potential PET-MAD and D3 (232 atoms): 372 s on 16 vCPUs (AMD EPYC).", "r²SCAN+rVV10 potentials and edges of a bulk crystal in our DFT code, 2 runs (6 to 8 atoms): 4 to 6 s each on 16 vCPUs (AMD EPYC).", "HSE06 band edges of a bulk crystal in our DFT code, 2 runs (6 to 8 atoms): 5 to 14 s each on 16 vCPUs (AMD EPYC, Intel Xeon).", "r²SCAN+rVV10 relaxation of a slab in our DFT code, 3 runs (72 to 232 atoms): 39 to 1,422 s each on 16 vCPUs (AMD EPYC).", "r²SCAN+rVV10 single point of a slab in our DFT code, 3 runs (72 to 232 atoms): 16 to 295 s each on 16 vCPUs (AMD EPYC)."]}